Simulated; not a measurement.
{"series": "The Σ11 (113)[1-10] symmetric tilt boundary in fluorite crystals", "what_changes": "the crystal", "about": "These values are gathered from the members' own records, and the series may have further members that aren't given here. A pair of members is compared in the methods that have both. The methods disagree on it if two put it in opposite orders, each by more than any stated margin, and it's otherwise too close to tell if one is within that margin. Signs are counted likewise. A percentage is null where the mean size is within the margin. Agreement between methods doesn't show that they're right.", "quantities": [{"quantity": "the boundary's energy, in J/m²", "methods_and_checks": ["DFT at 0 K in the DFT code, on the lowest form that a search with potentials found, but for any that was set aside. r²SCAN relaxed it, and PBEsol and RPBE are single points, scaled to their own bulk volumes. The boundary has the crystal's own composition. The parted faces keep the boundary's repeat, with no larger reconstruction, and may keep part of the boundary. A larger repeat or a further search may find a weaker cut. Our energies of conducting compounds' boundaries have no lab check, as we found no usable measurement."], "members": [{"member": "CoSi2", "note": "So one of another composition may be lower.", "r²SCAN": 1.024, "PBEsol": 0.899, "RPBE": 0.822}, {"member": "NiSi2", "r²SCAN": 0.734, "PBEsol": 0.72, "RPBE": 0.63}], "agreement": {"margin": 0.02, "all methods": {"on_each_member's_sign": {"agree": 2, "disagree": 0}, "on_each_pair's_order": {"agree": 1, "disagree": 0}}, "PBEsol against r²SCAN": {"on_each_member's_sign": {"agree": 2, "disagree": 0}, "on_each_pair's_order": {"agree": 1, "disagree": 0}, "mean_difference": -0.0695, "mean_absolute_difference_as_percent_of_the_mean_size": 7.9, "mean_absolute_difference_in_changes_between_members_as_percent_of_their_mean_size": 38.3}, "RPBE against r²SCAN": {"on_each_member's_sign": {"agree": 2, "disagree": 0}, "on_each_pair's_order": {"agree": 1, "disagree": 0}, "mean_difference": -0.153, "mean_absolute_difference_as_percent_of_the_mean_size": 17.4, "mean_absolute_difference_in_changes_between_members_as_percent_of_their_mean_size": 33.8}}}, {"quantity": "the work of separation, in J/m²", "methods_and_checks": ["DFT at 0 K in the DFT code, on the lowest form that a search with potentials found, but for any that was set aside. r²SCAN relaxed it, and PBEsol and RPBE are single points, scaled to their own bulk volumes. The boundary has the crystal's own composition. The parted faces keep the boundary's repeat, with no larger reconstruction, and may keep part of the boundary. A larger repeat or a further search may find a weaker cut. Our energies of conducting compounds' boundaries have no lab check, as we found no usable measurement."], "members": [{"member": "CoSi2", "note": "So one of another composition may be lower.", "r²SCAN": 3.26, "PBEsol": 3.49, "RPBE": 2.6}, {"member": "NiSi2", "r²SCAN": 2.15, "PBEsol": 2.4, "RPBE": 1.62}], "agreement": {"margin": 0.04, "all methods": {"on_each_member's_sign": {"agree": 2, "disagree": 0}, "on_each_pair's_order": {"agree": 1, "disagree": 0}}, "PBEsol against r²SCAN": {"on_each_member's_sign": {"agree": 2, "disagree": 0}, "on_each_pair's_order": {"agree": 1, "disagree": 0}, "mean_difference": 0.24, "mean_absolute_difference_as_percent_of_the_mean_size": 8.9, "mean_absolute_difference_in_changes_between_members_as_percent_of_their_mean_size": 1.8}, "RPBE against r²SCAN": {"on_each_member's_sign": {"agree": 2, "disagree": 0}, "on_each_pair's_order": {"agree": 1, "disagree": 0}, "mean_difference": -0.595, "mean_absolute_difference_as_percent_of_the_mean_size": 22.0, "mean_absolute_difference_in_changes_between_members_as_percent_of_their_mean_size": 11.7}}}, {"quantity": "the excess volume, in Å³/Å²", "methods_and_checks": ["DFT at 0 K in the DFT code, on the lowest form that a search with potentials found, but for any that was set aside. r²SCAN relaxed it, and PBEsol and RPBE are single points, scaled to their own bulk volumes. The boundary has the crystal's own composition. The parted faces keep the boundary's repeat, with no larger reconstruction, and may keep part of the boundary. A larger repeat or a further search may find a weaker cut. Our energies of conducting compounds' boundaries have no lab check, as we found no usable measurement."], "members": [{"member": "CoSi2", "note": "So one of another composition may be lower.", "r²SCAN": 0.06}, {"member": "NiSi2", "r²SCAN": 0.31}]}]}